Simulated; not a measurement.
{"property": "energy of a planar fault", "host": "ZrC", "host_structure": "rock-salt", "fault": "coherent twin boundary through the anions on (1 1 1)", "series": ["The coherent twin boundary through the anions on (1 1 1) in rock-salt crystals", "Planar faults in rock-salt ZrC"], "definition": "The energy is the excess over the perfect crystal, for each unit of the fault's area. The crystal is mirrored across the boundary.", "method": "r²SCAN, with plane waves and PAW, in a periodic cell of 24 atoms with no vacuum, and two boundaries in its 33 Å. The learned potential PET-MAD relaxed 4 shaken starts, and 4 in cells doubled in the plane. r²SCAN relaxed the ideal structure, the potential's lowest and a shake of the best, with the atoms and the cell's third vector free. No atom was added or removed. The plane waves faded out smoothly about a cutoff of 390 eV, with Gaussian smearing of 0.2 eV, and energies are taken to zero width. It was relaxed on 12×12×2 k-points, and its energy is on 24×24×3. The DFT code's search for lower electronic states ran on each final structure, and included magnetic ones. PBEsol, RPBE and LDA repeated it as single points on r²SCAN's structures, at 390, 390 and 390 eV. The structures were scaled by 0.991 for PBEsol, 1.004 for RPBE and 0.985 for LDA, which brings the pure host to that functional's own volume. There is no spin–orbit coupling, and no vibration or temperature. Neighbours are listed out to 2.87 Å, or to 1.22 times the nearest one's distance if that is more.", "known_errors": "Boundaries of this sort haven't been checked against measurements. Cells half as long again moved 14 faults' energies by 1.2 mJ/m² (0.5%) on average, and at most by 9 (2.5%). A search with about three times the starts changed none of 19 boundaries drawn at random. A metal's expansion is an estimate, corrected by the finer mesh's stress and a guessed stiffness, and can differ by 0.05 Å from its relaxed structure's.", "fault_energy_mJ_per_m2": {"r2SCAN": 1893, "PBEsol": 1966, "RPBE": 1771, "LDA": 2034}, "agreement": "The methods agree on the sign. They span 263, or 14% of their mean size.", "at_the_fault_r2SCAN": {"energy_for_each_cell_of_the_plane_meV": 1135.7, "area_of_that_cell_ang2": 9.61, "on_the_coarser_mesh_mJ_per_m2": 1900, "expansion_along_the_normal_ang": 0.22, "nearest_inequivalent_atoms": [{"element": "Zr", "height_ang": -4.21, "neighbours_ang": "3 C at 2.336, 3 C at 2.387", "bader_charge_e": 1.99}, {"element": "C", "height_ang": -2.8, "neighbours_ang": "3 Zr at 2.324, 3 Zr at 2.387", "bader_charge_e": -2.02}, {"element": "Zr", "height_ang": -1.49, "neighbours_ang": "3 C at 2.324, 3 C at 2.435", "bader_charge_e": 1.99}, {"element": "C", "height_ang": 0.0, "neighbours_ang": "6 Zr at 2.435", "bader_charge_e": -1.87}]}, "starts_on_the_coarser_mesh_r2SCAN": [{"start": "the ideal structure", "atoms": 24, "energy_mJ_per_m2": 1900, "sideways_move_from_the_ideal_ang": 0.0, "ended": "as the one given"}, {"start": "the potential's lowest", "atoms": 24, "energy_mJ_per_m2": 1900, "sideways_move_from_the_ideal_ang": 0.0}, {"start": "a shake of the best", "atoms": 24, "energy_mJ_per_m2": 1900, "sideways_move_from_the_ideal_ang": 0.01}], "perfect_crystal_r2SCAN": {"space_group": "Fm-3m (225)", "unstrained_cell_to_which_the_indices_refer": {"a_ang": 4.712, "b_ang": 4.712, "c_ang": 4.712, "alpha": 90.0, "beta": 90.0, "gamma": 90.0}, "bulk_modulus_at_fixed_shape_and_sites_GPa": 230, "atoms": [{"element": "C", "neighbours_ang": "6 Zr at 2.356", "bader_charge_e": -2.0}, {"element": "Zr", "neighbours_ang": "6 C at 2.356", "bader_charge_e": 2.0}]}, "structure_r2SCAN": {"space_group": "P6_3/mmc (194)", "cell_ang": [[3.332, 0.0, 0.0], [1.666, 2.885, 0.0], [0.0, 0.0, 33.079]], "atoms_ang": ["C 3.332 1.924 -0.196", "Zr 0.000 0.000 1.156", "C 1.666 0.962 2.536", "Zr 3.332 1.924 3.862", "C 0.000 0.000 5.276", "Zr 1.666 0.962 6.580", "C 3.332 1.924 8.074", "Zr 1.666 0.962 9.568", "C 0.000 0.000 10.872", "Zr 3.332 1.924 12.285", "C 1.666 0.962 13.612", "Zr 0.000 0.000 14.992", "C 3.332 1.924 16.344", "Zr 1.666 0.962 17.695", "C 0.000 0.000 19.076", "Zr 3.332 1.924 20.402", "C 1.666 0.962 21.815", "Zr 0.000 0.000 23.119", "C 3.332 1.924 24.613", "Zr 0.000 0.000 26.107", "C 1.666 0.962 27.411", "Zr 3.332 1.924 28.825", "C 0.000 0.000 30.151", "Zr 1.666 0.962 31.531"]}, "run_times": ["r²SCAN relaxation of the perfect crystal, in the DFT code (2 atoms): 15 s on 8 vCPUs (AMD EPYC).", "a search of a boundary's structures on the learned potential PET-MAD (24 atoms): 42 s on 16 vCPUs (AMD EPYC).", "r²SCAN relaxation of a fault, with single points of it and of the perfect crystal, in the DFT code (24 atoms): 858 s on 16 vCPUs (Intel Xeon).", "PBEsol search for the perfect crystal's volume, in the DFT code (2 atoms): 8 s on 8 vCPUs (AMD EPYC 9755).", "PBEsol single points on r²SCAN's structures, in the DFT code (24 atoms): 216 s on 16 vCPUs (Intel Xeon).", "RPBE search for the perfect crystal's volume, in the DFT code (2 atoms): 9 s on 8 vCPUs (AMD EPYC 9755).", "RPBE single points on r²SCAN's structures, in the DFT code (24 atoms): 125 s on 16 vCPUs (Intel Xeon).", "LDA search for the perfect crystal's volume, in the DFT code (2 atoms): 9 s on 8 vCPUs (AMD EPYC 9755).", "LDA single points on r²SCAN's structures, in the DFT code (24 atoms): 91 s on 16 vCPUs (Intel Xeon)."]}